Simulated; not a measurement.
{"property": "nucleation of a metal on a surface: a small cluster, flat against heaped", "metal": "Sb", "atoms": 4, "substrate": "Ir(111)", "series": ["Sb clusters on Ir(111), by the number of atoms", "Clusters of 4 atoms on Ir(111), by the metal", "Clusters of 4 Sb atoms, by the substrate"], "slab": "The slab was cut from the bulk crystal, and its lowest 32 atoms are held. Its cell has 64 atoms.", "method": "Plane-wave PAW DFT, with a dipole correction, a 3×3 k-mesh and 0.15 eV of Gaussian smearing, from which the energies are extrapolated to none. r²SCAN+rVV10 (cutoff 570 eV) chose the structures. RPBE (420 eV) and PBEsol (420 eV) relaxed those again wherever they give a value, with no wider search. Each of these has its own lattice constant. In the DFT code each final energy had a search for lower electronic states with collinear spins, which doesn't try every magnetic order. There is no spin–orbit, zero-point or thermal term, and no vibrations were calculated. The free atom is in each method's lowest state, which needn't be the real atom's.", "search": "The learned potentials PET-MAD-S v1.6.0 and PET-OMat-S v1.0.0 (with D3) relaxed 220 random, grown and altered starts, and any that split or came within 4.3 Å of its periodic image was dropped. r²SCAN+rVV10 at 450 eV on a 2×2 k-mesh shifted off Γ began to relax 14 of their low structures, and went on with 5, of which 4 had the full settings. A potential also chose some of the relaxations' steps, but every structure here ends on DFT's own forces (at most 0.06 eV/Å, or 0.08 in the other relaxed methods).", "definitions": "A cluster is heaped if an atom sits on top of others, or stands over 1.2 Å above one and clearly further from the slab, so an upright one counts. Any other is called flat, and can be tilted, puckered or even three-dimensional. Either may be a saddle. One under which a bond of the slab has parted counts apart, as reacted. Reactions, alloying and defects weren't searched for. But for their difference, the energies are of the lower of flat and heaped, and a positive binding is a gain.", "known_errors": "This method missed our own marks against measurements. In r²SCAN+rVV10, dimers' binding on metals had a median error of 47% (0.09 eV; always guessing the measured median gives 34%), too strong in 6 of 14, with the right sign in 10 of 11 changes over 0.1 eV. Lone atoms' binding, nearly all on metals, had a median error of 26% (0.53 eV; always guessing the measured median gives 15%), too strong in 21 of 26, with the right sign in 48 of 62 changes over 0.1 eV. Whether the flat cluster of six is the lower gave the observed wetting in 50 of 59 pairs, and wrongly said 'wets' in 9 and 'does not wet' in 0, while guessing that metals alone are wetted gets 50. No nitride, silica or passivated face was among these. A search of twice the effort from another seed, on 25 random pairs of this sort, ended over 0.1 eV lower for 8 of 129 structures and as much higher for 1 (by at most 1.2 eV, or 11% of that one's binding against free atoms). It found 6 forms that the first hadn't, and missed 3. With a denser mesh (and a metal one layer thicker) or a wider sheet, the binding per atom of 12 clusters of four against free atoms moved by at most 0.09 eV (2%). Heaped less flat moved by at most 0.11 eV (10% of its mean size), but for one case whose new search missed the lowest heap, by 2.0 eV.", "energies_eV": {"heaped less flat, for the whole cluster (positive if flat is lower)": {"r²SCAN+rVV10": 3.33, "RPBE": 2.82, "PBEsol": 3.18}, "binding per atom, against lone adatoms": {"r²SCAN+rVV10": -0.14, "RPBE": -0.15, "PBEsol": -0.12}, "binding of the last atom, against a lone adatom": {"r²SCAN+rVV10": -0.29, "RPBE": -0.31, "PBEsol": -0.25}, "binding per atom, against free atoms": {"r²SCAN+rVV10": 4.68, "RPBE": 3.84, "PBEsol": 4.85}, "binding against two clusters, of 2 and 2 atoms": {"r²SCAN+rVV10": -0.38, "RPBE": -0.42, "PBEsol": -0.35}}, "agreement_on_the_sign": {"heaped less flat, for the whole cluster (positive if flat is lower)": "all 3 methods agree", "binding per atom, against lone adatoms": "all 3 methods agree"}, "structures_in_r²SCAN+rVV10": {"surface_cell_ang": [[10.84, 0.0], [5.42, 9.39]], "flat": {"shape": "planar", "raised_atoms": 0, "distances_between_neighbours_ang": [3.22, 3.41, 3.47], "each_atom's_nearest_in_the_slab_ang": ["Ir 2.58, Ir 2.65, Ir 2.66", "Ir 2.56, Ir 2.67, Ir 2.70", "Ir 2.58, Ir 2.59, Ir 2.70", "Ir 2.57, Ir 2.60, Ir 2.75"], "heights_over_the_clean_slab's_highest_atom_but_H_ang": [2.19, 2.19, 2.15, 2.16], "largest_move_of_a_slab_atom_but_H_ang": 0.14, "bader_charge_e": 2.06, "atoms'_Hirshfeld_moments_muB": [0.0, 0.0, 0.0, 0.0], "moment_of_the_cell_muB": 0.0, "work_function_eV": 4.53, "binding_within_the_cluster_lifted_off_and_frozen_eV": 3.39, "binding_of_that_frozen_cluster_to_the_slab_eV": 15.32, "distance_to_its_periodic_image_ang": 4.7, "atoms_from_its_middle_ang": ["Sb -1.00 0.76 0.02", "Sb 1.75 -1.26 0.02", "Sb -3.89 -1.14 -0.02", "Sb 3.14 1.64 -0.01"], "nearest_slab_atoms_ang": ["Ir 1.73 -2.64 -2.14", "Ir 4.49 2.16 -2.14", "Ir -0.99 2.19 -2.13", "Ir -3.70 -2.63 -2.12", "Ir -5.06 -0.20 -2.14", "Ir 1.70 2.18 -2.12", "Ir -2.35 -0.22 -2.04", "Ir 0.36 -0.23 -2.05", "Ir 3.11 -0.22 -2.03"]}, "heaped": {"shape": "three-dimensional", "raised_atoms": 1, "distances_between_neighbours_ang": [2.76, 2.78, 3.48, 3.54], "each_atom's_nearest_in_the_slab_ang": ["Ir 2.59, Ir 2.66, Ir 2.69", "Ir 2.58, Ir 2.59, Ir 2.71", "Ir 2.59, Ir 2.60, Ir 2.72", "Ir 4.17"], "heights_over_the_clean_slab's_highest_atom_but_H_ang": [2.2, 2.15, 2.15, 4.3], "largest_move_of_a_slab_atom_but_H_ang": 0.14, "bader_charge_e": 1.43, "atoms'_Hirshfeld_moments_muB": [0.0, 0.0, 0.0, 0.0], "moment_of_the_cell_muB": 0.0, "work_function_eV": 4.65, "binding_within_the_cluster_lifted_off_and_frozen_eV": 5.17, "binding_of_that_frozen_cluster_to_the_slab_eV": 10.22, "distance_to_its_periodic_image_ang": 5.0, "atoms_from_its_middle_ang": ["Sb 0.37 1.25 -0.50", "Sb 3.27 -0.68 -0.55", "Sb -2.60 -0.68 -0.55", "Sb -1.03 0.11 1.60"], "nearest_slab_atoms_ang": ["Ir 3.03 -2.17 -2.65", "Ir 4.43 0.29 -2.65", "Ir 0.32 2.67 -2.66", "Ir -2.38 -2.18 -2.65", "Ir -3.78 0.30 -2.65", "Ir 1.69 0.23 -2.56", "Ir -1.03 0.25 -2.57"]}}, "lone_adatom": {"binding_against_the_free_atom_eV": {"r²SCAN+rVV10": 4.82, "RPBE": 3.98, "PBEsol": 4.97}, "in_r²SCAN+rVV10": {"each_atom's_nearest_in_the_slab_ang": ["Ir 2.61, Ir 2.61, Ir 2.61"], "heights_over_the_clean_slab's_highest_atom_but_H_ang": [2.12], "largest_move_of_a_slab_atom_but_H_ang": 0.08, "bader_charge_e": 0.59, "atoms'_Hirshfeld_moments_muB": [0.0], "moment_of_the_cell_muB": 0.0, "work_function_eV": 5.2}}, "free_atom's_unpaired_electrons": {"r²SCAN+rVV10": 3.0, "RPBE": 3.0, "PBEsol": 3.0}, "clean_slab_in_r²SCAN+rVV10": {"work_function_eV": 5.57}, "other_runs": "Those of the lone adatom, the clean slab and the other references are in this pair's record of two atoms, and each smaller cluster's in its own.", "run_times": ["search for a cluster's structures on the learned potential PET-MAD-S v1.6.0 (68 atoms): 401 s on 8 vCPUs (AMD EPYC).", "search for a cluster's structures on the learned potential PET-OMat-S v1.0.0 (68 atoms): 368 s on 8 vCPUs (AMD EPYC).", "r²SCAN+rVV10 points of a first look at a cluster (first steps chosen on PET-MAD-S v1.6.0, corrected to them), in the DFT code, 8 runs (68 atoms): 17 to 19 s each on one H100.", "r²SCAN+rVV10 points of a first look at a cluster (first steps chosen on PET-OMat-S v1.0.0, corrected to them), in the DFT code, 6 runs (68 atoms): 15 to 24 s each on one H100.", "r²SCAN+rVV10 points that relax a cluster, with the search for lower states (first steps chosen on PET-OMat-S v1.0.0, corrected to them), in the DFT code, 3 runs (68 atoms): 48 to 63 s each on one H100.", "r²SCAN+rVV10 points that relax a cluster, with the search for lower states (first steps chosen on PET-MAD-S v1.6.0, corrected to them), in the DFT code (68 atoms): 52 s on one H100.", "RPBE points that relax a cluster, with the search for lower states (first steps chosen on PET-OMat-S v1.0.0, corrected to them), in the DFT code (68 atoms): 23 s on one H100.", "PBEsol points that relax a cluster, with the search for lower states (first steps chosen on PET-OMat-S v1.0.0, corrected to them), in the DFT code (68 atoms): 25 s on one H100.", "r²SCAN+rVV10 single points of a cluster lifted off its slab, with the search for lower states, in the DFT code, 2 runs (4 atoms): 11 to 17 s each on one H100.", "RPBE points that relax a cluster, with the search for lower states (first steps chosen on PET-MAD-S v1.6.0, corrected to them), in the DFT code (68 atoms): 27 s on one H100.", "PBEsol points that relax a cluster, with the search for lower states (first steps chosen on PET-MAD-S v1.6.0, corrected to them), in the DFT code (68 atoms): 27 s on one H100."]}